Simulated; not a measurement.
{"property": "nucleation of a metal on a surface: a small cluster, flat against heaped", "metal": "Ta", "atoms": 2, "substrate": "bare TiC(100)", "series": ["Ta clusters on bare TiC(100), by the number of atoms", "Clusters of 2 atoms on bare TiC(100), by the metal", "Clusters of 2 Ta atoms, by the substrate"], "slab": "The slab was cut from the bulk crystal, with 4 atomic layers. The lowest 2 are held at the bulk's places. Its cell has 104 atoms. ", "method": "Plane-wave PAW DFT, with a dipole correction, a 3×3 k-mesh and 0.15 eV of Gaussian smearing, from which the energies are extrapolated to none. r²SCAN+rVV10 (cutoff 450 eV) chose the structures. RPBE (420 eV) and PBEsol (420 eV) relaxed those again wherever they give a value, with no wider search. All are on r²SCAN+rVV10's lattice. In the DFT code each final energy had a search for lower electronic states with collinear spins, which doesn't try every magnetic order. There is no spin–orbit, zero-point or thermal term, and no vibrations were calculated. The free atom is in each method's lowest state, which needn't be the real atom's.", "search": "The learned potentials PET-MAD-S v1.6.0 and PET-OMat-S v1.0.0 (with D3) and a third one relaxed 350 random, grown and altered starts, and any that split or came within 4.3 Å of its periodic image was dropped. r²SCAN+rVV10 at 450 eV on a 2×2 k-mesh shifted off Γ began to relax 8 of their low structures, and went on with 1, of which 1 had the full settings. A potential also chose some of the relaxations' steps, but every structure here ends on DFT's own forces (at most 0.06 eV/Å, or 0.08 in the other relaxed methods).", "definitions": "A cluster is heaped if an atom sits on top of others, or stands over 1.2 Å above one and clearly further from the slab, so an upright one counts. Any other is called flat, and can be tilted, puckered or even three-dimensional. Either may be a saddle. One under which a bond of the slab has parted counts apart, as reacted. Reactions, alloying and defects weren't searched for. But for their difference, the energies are of the lower of flat and heaped, and a positive binding is a gain.", "known_errors": "This method missed our own marks against measurements. In r²SCAN+rVV10, dimers' binding on metals had a median error of 47% (0.09 eV; always guessing the measured median gives 34%), too strong in 6 of 14, with the right sign in 10 of 11 changes over 0.1 eV. Lone atoms' binding, nearly all on metals, had a median error of 26% (0.53 eV; always guessing the measured median gives 15%), too strong in 21 of 26, with the right sign in 48 of 62 changes over 0.1 eV. Whether the flat cluster of six is the lower gave the observed wetting in 50 of 59 pairs, and wrongly said 'wets' in 9 and 'does not wet' in 0, while guessing that metals alone are wetted gets 50. No nitride, silica or passivated face was among these. A search of twice the effort from another seed, on 25 random pairs of this sort, ended over 0.1 eV lower for 8 of 129 structures and as much higher for 1 (by at most 1.2 eV, or 11% of that one's binding against free atoms). It found 6 forms that the first hadn't, and missed 3. With a denser mesh (and a metal one layer thicker) or a wider sheet, the binding per atom of 12 clusters of four against free atoms moved by at most 0.09 eV (2%). Heaped less flat moved by at most 0.11 eV (10% of its mean size), but for one case whose new search missed the lowest heap, by 2.0 eV.", "energies_eV": {"binding per atom, against lone adatoms": {"r²SCAN+rVV10": 0.29, "RPBE": 0.31, "PBEsol": 0.35}, "binding of the last atom, against a lone adatom": {"r²SCAN+rVV10": 0.57, "RPBE": 0.62, "PBEsol": 0.69}, "energy per atom over the bulk metal": {"r²SCAN+rVV10": 2.32, "RPBE": 2.15, "PBEsol": 2.23}, "binding per atom, against free atoms": {"r²SCAN+rVV10": 5.98, "RPBE": 5.33, "PBEsol": 6.7}}, "agreement_on_the_sign": {"binding per atom, against lone adatoms": "all 3 methods agree"}, "forms_not_found": {"heaped": "The potentials' search gave no heaped structure, so DFT tried none."}, "structures_in_r²SCAN+rVV10": {"surface_cell_ang": [[11.02, 0.0], [0.0, 11.02]], "flat": {"shape": "a line", "raised_atoms": 0, "distances_between_neighbours_ang": [2.87], "each_atom's_nearest_in_the_slab_ang": ["C 2.03, C 2.04", "C 2.03, C 2.04"], "heights_over_the_clean_slab's_highest_atom_but_H_ang": [1.77, 1.77], "largest_move_of_a_slab_atom_but_H_ang": 0.36, "bader_charge_e": 1.74, "atoms'_Hirshfeld_moments_muB": [0.3, 0.3], "moment_of_the_cell_muB": 0.9, "work_function_eV": 3.43, "binding_within_the_cluster_lifted_off_and_frozen_eV": 2.31, "binding_of_that_frozen_cluster_to_the_slab_eV": 9.65, "distance_to_its_periodic_image_ang": 8.8, "atoms_from_its_middle_ang": ["Ta -0.80 -1.19 0.00", "Ta 0.80 1.19 0.00"], "nearest_slab_atoms_ang": ["C 2.08 0.50 -1.43", "C -2.08 -0.50 -1.43", "C 0.34 -2.10 -1.42", "C -0.34 2.10 -1.42", "Ti 0.00 0.00 -2.05", "Ti -1.81 -2.71 -1.92", "Ti 1.81 2.71 -1.92"]}}, "lone_adatom": {"binding_against_the_free_atom_eV": {"r²SCAN+rVV10": 5.7, "RPBE": 5.02, "PBEsol": 6.36}, "in_r²SCAN+rVV10": {"each_atom's_nearest_in_the_slab_ang": ["C 1.99, C 1.99"], "heights_over_the_clean_slab's_highest_atom_but_H_ang": [1.71], "largest_move_of_a_slab_atom_but_H_ang": 0.36, "bader_charge_e": 0.87, "atoms'_Hirshfeld_moments_muB": [0.0], "moment_of_the_cell_muB": 0.0, "work_function_eV": 3.82}}, "free_atom's_unpaired_electrons": {"r²SCAN+rVV10": 3.0, "RPBE": 3.0, "PBEsol": 3.0}, "bulk_metal_cohesive_energy_eV": {"r²SCAN+rVV10": 8.31, "RPBE": 7.48, "PBEsol": 8.93}, "clean_slab_in_r²SCAN+rVV10": {"work_function_eV": 4.5}, "run_times": ["relaxations with a learned potential, and not DFT, 5 runs (105 to 106 atoms): 1 to 11 s each on one shared H100.", "search for a cluster's structures on the learned potential PET-MAD-S v1.6.0, 2 runs (105 to 106 atoms): 290 to 314 s each on 8 vCPUs (AMD EPYC, Intel Xeon).", "search for a cluster's structures on the learned potential PET-OMat-S v1.0.0, 2 runs (105 to 106 atoms): 204 to 254 s each on 8 vCPUs (AMD EPYC, Intel Xeon).", "r²SCAN+rVV10 points of a first look at a cluster, in the DFT code, 6 runs (105 to 106 atoms): 104 to 298 s each on 8 vCPUs (AMD EPYC, AMD EPYC 9755, Intel Xeon).", "r²SCAN+rVV10 points of a first look at a cluster (first steps chosen on PET-MAD-S v1.6.0, corrected to them), in the DFT code, 3 runs (105 to 106 atoms): 90 to 173 s each on 8 vCPUs (AMD EPYC, AMD EPYC 9755).", "r²SCAN+rVV10 points of a first look at a cluster (first steps chosen on PET-OMat-S v1.0.0, corrected to them), in the DFT code, 2 runs (106 atoms): 121 to 278 s each on 8 vCPUs (AMD EPYC, Intel Xeon).", "r²SCAN+rVV10 points that relax a cluster, with the search for lower states (first steps chosen on PET-MAD-S v1.6.0, corrected to them), in the DFT code, 2 runs (105 to 106 atoms): 503 to 817 s each on 32 vCPUs (AMD EPYC, AMD EPYC 9755).", "RPBE points that relax a cluster, with the search for lower states (first steps chosen on PET-MAD-S v1.6.0, corrected to them), in the DFT code, 2 runs (105 to 106 atoms): 326 to 487 s each on 32 vCPUs (AMD EPYC 9755, Intel Xeon).", "PBEsol points that relax a cluster, with the search for lower states (first steps chosen on PET-MAD-S v1.6.0, corrected to them), in the DFT code, 2 runs (105 to 106 atoms): 213 to 310 s each on 32 vCPUs (AMD EPYC, AMD EPYC 9755).", "r²SCAN+rVV10 single points of a cluster lifted off its slab, with the search for lower states, in the DFT code (2 atoms): 510 s on 8 vCPUs (AMD EPYC 9755).", "r²SCAN+rVV10 relaxation of a clean slab (104 atoms): 403 s on 16 vCPUs (AMD EPYC).", "test of whether clusters break a slab's bonds, on the learned potential PET-MAD-S v1.6.0 (108 atoms): 157 s on 4 vCPUs (AMD EPYC).", "test of whether clusters break a slab's bonds, on the learned potential PET-OMat-S v1.0.0 (108 atoms): 87 s on 4 vCPUs (Intel Xeon).", "drawing of a cluster's random starts, 14 runs (105 to 110 atoms): 3 to 5 s each on 4 vCPUs (AMD EPYC, Intel Xeon).", "RPBE relaxation of a clean slab, 2 runs (104 atoms): 24 to 392 s each on 16 vCPUs (AMD EPYC).", "PBEsol relaxation of a clean slab, 2 runs (104 atoms): 23 to 453 s each on 16 vCPUs (AMD EPYC).", "r²SCAN+rVV10 single point of a clean slab, with the search for lower states, in the DFT code (104 atoms): 398 s on 16 vCPUs (AMD EPYC).", "r²SCAN+rVV10 states of a free atom in the DFT code (1 atoms): 49 s on 8 vCPUs (AMD EPYC).", "r²SCAN+rVV10 relaxation of a bulk metal in the DFT code (1 atoms): 12 s on 8 vCPUs (AMD EPYC).", "RPBE single point of a clean slab, with the search for lower states, in the DFT code (104 atoms): 231 s on 16 vCPUs (AMD EPYC).", "RPBE states of a free atom in the DFT code (1 atoms): 17 s on 8 vCPUs (AMD EPYC).", "RPBE relaxation of a bulk metal in the DFT code (1 atoms): 9 s on 8 vCPUs (AMD EPYC).", "PBEsol single point of a clean slab, with the search for lower states, in the DFT code (104 atoms): 243 s on 16 vCPUs (AMD EPYC).", "PBEsol states of a free atom in the DFT code (1 atoms): 16 s on 8 vCPUs (AMD EPYC).", "PBEsol relaxation of a bulk metal in the DFT code (1 atoms): 8 s on 8 vCPUs (AMD EPYC)."]}